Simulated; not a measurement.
{"series": "Diffusion of Cr along the Σ9 (221)[1-10] symmetric tilt boundary of metals", "what_changes": "the host", "about": "These values are gathered from the members' own records, and the series may have further members that aren't given here. A pair of members is compared in the methods that have both. The methods disagree on it if two put it in opposite orders, each by more than any stated margin, and it's otherwise too close to tell if one is within that margin. Signs are counted likewise. A percentage is null where the mean size is within the margin. Agreement between methods doesn't show that they're right.", "quantities": [{"quantity": "activation energy in the easiest direction, in eV", "methods_and_checks": [{"for": ["Ni (fcc)"], "about": "Each activation energy counts from the lowest state in its own cell, so a boundary that binds the mover can have a higher one than the crystal and still carry more. H, B, C, N and O were made to travel only as interstitials. This sort missed its lab check, of activation energies in metals. Differences between guests in one metal were off by 0.41 eV, or 148% of their measured size. Differences between metals' self-diffusion were off by 0.50 eV, or 54% of their measured size. Most guests' measurements are of the triple product, which includes segregation, and were compared with the route's top over the guest in the perfect crystal. The median of three of our higher-energy boundaries stood for a polycrystal. Each was taken in its easiest direction, though a real polycrystal needs the harder ones too."}, {"for": ["Au (fcc)"], "about": "r²SCAN forms and saddles in the DFT code, from a learned potential's search, with the other methods as single points on those structures, scaled to their own lattices. They're at 0 K, with one defect in a small periodic cell. Each activation energy counts from the lowest state in its own cell, so a boundary that binds the mover can have a higher one than the crystal and still carry more. H, B, C, N and O were made to travel only as interstitials. This sort missed its lab check, of activation energies in metals. Differences between guests in one metal were off by 0.41 eV, or 148% of their measured size. Differences between metals' self-diffusion were off by 0.50 eV, or 54% of their measured size. Most guests' measurements are of the triple product, which includes segregation, and were compared with the route's top over the guest in the perfect crystal. The median of three of our higher-energy boundaries stood for a polycrystal. Each was taken in its easiest direction, though a real polycrystal needs the harder ones too."}], "members": [{"member": "Ni (fcc)"}, {"member": "Au (fcc)", "r²SCAN": 0.98, "PBEsol": 1.17, "RPBE": 0.84}]}, {"quantity": "segregation energy of the lowest state, in eV (negative where it's bound)", "methods_and_checks": [{"for": ["Ni (fcc)"], "about": "Each activation energy counts from the lowest state in its own cell, so a boundary that binds the mover can have a higher one than the crystal and still carry more. H, B, C, N and O were made to travel only as interstitials. This sort missed its lab check, of activation energies in metals. Differences between guests in one metal were off by 0.41 eV, or 148% of their measured size. Differences between metals' self-diffusion were off by 0.50 eV, or 54% of their measured size. Most guests' measurements are of the triple product, which includes segregation, and were compared with the route's top over the guest in the perfect crystal. The median of three of our higher-energy boundaries stood for a polycrystal. Each was taken in its easiest direction, though a real polycrystal needs the harder ones too."}, {"for": ["Au (fcc)"], "about": "r²SCAN forms and saddles in the DFT code, from a learned potential's search, with the other methods as single points on those structures, scaled to their own lattices. They're at 0 K, with one defect in a small periodic cell. Each activation energy counts from the lowest state in its own cell, so a boundary that binds the mover can have a higher one than the crystal and still carry more. H, B, C, N and O were made to travel only as interstitials. This sort missed its lab check, of activation energies in metals. Differences between guests in one metal were off by 0.41 eV, or 148% of their measured size. Differences between metals' self-diffusion were off by 0.50 eV, or 54% of their measured size. Most guests' measurements are of the triple product, which includes segregation, and were compared with the route's top over the guest in the perfect crystal. The median of three of our higher-energy boundaries stood for a polycrystal. Each was taken in its easiest direction, though a real polycrystal needs the harder ones too."}], "members": [{"member": "Ni (fcc)"}, {"member": "Au (fcc)", "r²SCAN": 0.0, "PBEsol": 0.0, "RPBE": 0.0}]}, {"quantity": "activation energy in the easiest direction less the perfect crystal's, in eV", "methods_and_checks": [{"for": ["Ni (fcc)"], "about": "Each activation energy counts from the lowest state in its own cell, so a boundary that binds the mover can have a higher one than the crystal and still carry more. H, B, C, N and O were made to travel only as interstitials. This sort missed its lab check, of activation energies in metals. Differences between guests in one metal were off by 0.41 eV, or 148% of their measured size. Differences between metals' self-diffusion were off by 0.50 eV, or 54% of their measured size. Most guests' measurements are of the triple product, which includes segregation, and were compared with the route's top over the guest in the perfect crystal. The median of three of our higher-energy boundaries stood for a polycrystal. Each was taken in its easiest direction, though a real polycrystal needs the harder ones too."}, {"for": ["Au (fcc)"], "about": "r²SCAN forms and saddles in the DFT code, from a learned potential's search, with the other methods as single points on those structures, scaled to their own lattices. They're at 0 K, with one defect in a small periodic cell. Each activation energy counts from the lowest state in its own cell, so a boundary that binds the mover can have a higher one than the crystal and still carry more. H, B, C, N and O were made to travel only as interstitials. This sort missed its lab check, of activation energies in metals. Differences between guests in one metal were off by 0.41 eV, or 148% of their measured size. Differences between metals' self-diffusion were off by 0.50 eV, or 54% of their measured size. Most guests' measurements are of the triple product, which includes segregation, and were compared with the route's top over the guest in the perfect crystal. The median of three of our higher-energy boundaries stood for a polycrystal. Each was taken in its easiest direction, though a real polycrystal needs the harder ones too."}], "members": [{"member": "Ni (fcc)"}, {"member": "Au (fcc)", "r²SCAN": -0.25, "PBEsol": -0.43, "RPBE": -0.25}]}, {"quantity": "activation energy of that mover's dilute flux in the easiest direction less the perfect crystal's, in eV (with the segregation energy counted)", "methods_and_checks": [{"for": ["Ni (fcc)"], "about": "Each activation energy counts from the lowest state in its own cell, so a boundary that binds the mover can have a higher one than the crystal and still carry more. H, B, C, N and O were made to travel only as interstitials. This sort missed its lab check, of activation energies in metals. Differences between guests in one metal were off by 0.41 eV, or 148% of their measured size. Differences between metals' self-diffusion were off by 0.50 eV, or 54% of their measured size. Most guests' measurements are of the triple product, which includes segregation, and were compared with the route's top over the guest in the perfect crystal. The median of three of our higher-energy boundaries stood for a polycrystal. Each was taken in its easiest direction, though a real polycrystal needs the harder ones too."}, {"for": ["Au (fcc)"], "about": "r²SCAN forms and saddles in the DFT code, from a learned potential's search, with the other methods as single points on those structures, scaled to their own lattices. They're at 0 K, with one defect in a small periodic cell. Each activation energy counts from the lowest state in its own cell, so a boundary that binds the mover can have a higher one than the crystal and still carry more. H, B, C, N and O were made to travel only as interstitials. This sort missed its lab check, of activation energies in metals. Differences between guests in one metal were off by 0.41 eV, or 148% of their measured size. Differences between metals' self-diffusion were off by 0.50 eV, or 54% of their measured size. Most guests' measurements are of the triple product, which includes segregation, and were compared with the route's top over the guest in the perfect crystal. The median of three of our higher-energy boundaries stood for a polycrystal. Each was taken in its easiest direction, though a real polycrystal needs the harder ones too."}], "members": [{"member": "Ni (fcc)"}, {"member": "Au (fcc)", "r²SCAN": -0.25, "PBEsol": -0.43, "RPBE": -0.25}]}]}